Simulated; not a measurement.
{"material": "R-3m RbHoS₂(10-14) on P2₁/c La₂SiO₅(010)", "family": "junctions of semiconductors and insulators", "design": {"substrate": "La2SiO5", "film": "RbHoS2", "fit": 1}, "method": "One abrupt interface between two stoichiometric slabs in vacuum, at 0 K, with the film strained to the substrate. Indices are on the axes of each space group's standard setting. Each crystal was relaxed beforehand in r²SCAN+rVV10 in VASP. The learned potential PET-MAD ranked its faces and endings, and with D3 chose the arrangement, and but for magnetic metals and some other magnets set the film's thinning and inner displacements and each slab's far face, which DFT holds as they are. r²SCAN+rVV10 in our DFT code (PAW, 480 eV, dipole correction) relaxed up to 6 Å on each side of the interface, and the same atoms of each slab alone, for up to three pairs of endings. The values are those of the pair with the highest work of separation less the cost of its two cuts, which is the potential's less what the bare slabs gain in DFT. Band edges are those of the unstrained bulk crystals in HSE06, plus any spin–orbit shift from r²SCAN in VASP, lined up by the atoms' potentials in each slab's middle, and followed to the interface along any field there.", "check_against_measurements": {"summary": "The valence offsets were compared with published measurements on 103 pairs, whatever face was measured, and the conduction offsets on 40, many of them derived from measured gaps. They were 0.91 and 0.93 eV off (root mean square). Half of the valence offsets were within 0.38 eV, but 19 missed by over 1 eV, and the worst by 3.9 eV. Sorted afterwards, those with a face that is said to be made neutral by a partly filled plane, or with a warning of a field, did no better than predicting no change, and those with a gap of over 6 eV were about 1.2 eV off. The work and the dipole are unchecked. About a fifth of the library was added after this comparison: most of its magnets, ordered alloys and semimetals, every crystal of over 24 atoms, and those with Pr, Nd or a noble gas.", "properties": {"valence offset": {"bar": "missed, with a mean error in a change of 0.92 eV, against a bar of 0.35 and 1.76 for predicting no change", "least_change_taken_as_resolved": "0.95 eV"}, "conduction offset": {"bar": "missed, with a mean error in a change of 0.70 eV, against a bar of 0.35 and 1.42 for predicting no change", "least_change_taken_as_resolved": "0.95 eV"}}}, "known_limit": "Where our DFT code holds a lanthanide's 4f shell in the core, it uses pslibrary's PAW files with an added f projector. That projector was set by agreement with VASP, so a repeat in VASP isn't wholly independent.", "warnings": ["The 4f electrons of Ho are held in the core, as for a trivalent atom, by pslibrary's PAW files with an added f projector that was set by agreement with VASP.", "Only those faces of La₂SiO₅ that have small cells were tried, so it may have one of lower energy.", "Nothing tests how far the two crystals would react in time, or whether this interface could be grown. Other faces, endings or oxygen contents can give very different values."], "substrate": {"formula": "La2SiO5", "space_group": "P2_1/c", "lattice_lengths_A": [9.279, 7.502, 7.012], "face": "(010)", "cells_in_the_ending": 1, "outer_planes_before_relaxing": "O, La₂O₂ at 0.8 Å, SiO at 1.3 Å, O at 1.6 Å", "on_the_relaxed_bare_face": "each element's outermost atom lies at a depth of 0.0 Å for O, 0.9 Å for La and 1.2 Å for Si", "hse06_gap_eV": 6.24, "r2scan_rvv10_gap_without_spin_orbit_coupling_eV": 5.07, "spin_orbit_coupling_included": true, "bare_ionisation_energy_eV": 6.88, "bare_electron_affinity_eV": 0.64}, "film": {"formula": "RbHoS2", "space_group": "R-3m", "lattice_lengths_A": [4.022, 4.022, 22.815], "face": "(10-14)", "cells_in_the_ending": 1, "outer_planes_before_relaxing": "RbHoS, S at 0.5 Å, RbHoS at 3.1 Å", "on_the_relaxed_bare_face": "each element's outermost atom lies at a depth of 0.0 Å for Rb, 0.1 Å for S and 0.5 Å for Ho", "note": "The lattice lengths are the unstrained crystal's, and the bare levels the strained film's.", "hse06_gap_eV": 3.16, "r2scan_rvv10_gap_without_spin_orbit_coupling_eV": 2.62, "spin_orbit_coupling_included": true, "bare_ionisation_energy_eV": 5.21, "bare_electron_affinity_eV": 2.06}, "fit": "5 cells of RbHoS₂(10-14) on 3 of La₂SiO₅(010), with [12-3-1] along [101], in 185.0 Å² and 380 atoms; the film is strained by +4.7% and −1.4% in the plane and −0.3% along its normal", "values": {"valence_offset_eV": 1.97, "conduction_offset_eV": -1.11, "work_of_separation_J_per_m2": 0.77, "shortest_distance_across_A": 2.15, "interface_dipole_eV": 0.31, "alignment": "straddling (type I), with the lower conduction edge in RbHoS₂ and the higher valence edge in RbHoS₂"}, "standard_errors": {}, "definitions": {"valence_offset_eV": "The film's valence edge less the substrate's.", "conduction_offset_eV": "The film's conduction edge less the substrate's.", "work_of_separation_J_per_m2": "The energy to part the interface into two relaxed slabs, with the film still strained.", "shortest_distance_across_A": "The shortest distance between an atom of the substrate and one of the film.", "interface_dipole_eV": "How far joining raises the film's levels against the substrate's, from where a common vacuum level puts them."}, "search": ["the learned potential PET-MAD, with D3's dispersion, relaxed 32 placings, and has a work of separation of 0.79 J/m² for this one", "La₂SiO₅ ends, before relaxing and in one cell of its face, in O, La₂O₂ at 0.8 Å, SiO at 1.3 Å, O at 1.6 Å", "RbHoS₂ ends, before relaxing and in one cell of its face, in RbHoS, S at 0.5 Å, RbHoS at 3.1 Å", "the potential has no spin, and was given Y in place of Ho"], "other_endings": [], "bonding": "shortest distance across 2.15 Å (Ho–O, the film's atom first); contacts within 1.17 times their covalent radii and 0.7 Å of both atoms' shortest: Ho–O 1.6 per nm² at 2.15–2.18 Å, S–La 3.2 per nm² at 2.90–3.51 Å, Rb–O 3.2 per nm² at 2.93–3.20 Å, Rb–La 1.1 per nm² at 3.34–3.49 Å", "structure": {"cell_A": [[4.05, 8.794, 0.0], [-16.985, 8.794, 0.0], [0.0, 0.0, 51.84]], "symbols": "O La O O La Si O O O O Si La O O La O O La O O La Si O O O O Si La O O La O O La O O La Si O O O O Si La O O La O O La O O La Si O O O O Si La O O La O O La O O La Si O O O O Si La O O La O O La O O La Si O O O O Si La O O La O O La O O La Si O O O O Si La O O La O O La O O La Si O O O O Si La O O La O O La O O La Si O O O O Si La O O La O O La O O La Si O O O O Si La O O La O O La O O La Si O O O O Si La O O La O O La O O La Si O O O O Si La O O La O O La O O La Si O O O O Si La O O La O O La O O La Si O O O O Si La O O La O O La O O La Si O O O O Si La O O La O S Rb Ho S S Rb Ho S S Rb Ho S S Rb Ho S S Rb Ho S S Rb Ho S S Rb Ho S S Rb Ho S S Rb Ho S S Rb Ho S S Rb Ho S S Rb Ho S S Rb Ho S S Rb Ho S S Rb Ho S S Rb Ho S S Rb Ho S S Rb Ho S S Rb Ho S S Rb Ho S S Rb Ho S S Rb Ho S S Rb Ho S S Rb Ho S S Rb Ho S S Rb Ho S S Rb Ho S S Rb Ho S S Rb Ho S S Rb Ho S S Rb Ho S S Rb Ho S S Rb Ho S S Rb Ho S S Rb Ho S", "substrate_atoms": 240, "positions_from_the_learned_potential_A": [[-10.25, 12.53, 6.57], [-9.06, 14.27, 7.62], [-3.14, 9.87, 7.36], [-13.0, 7.81, 7.37], [-15.13, 8.63, 7.41], [-10.35, 11.44, 7.72], [-11.22, 15.09, 7.8], [-6.71, 14.22, 8.15], [-9.17, 11.93, 8.78], [-4.68, 11.42, 8.72], [-9.47, 6.11, 8.87], [-4.81, 8.94, 9.05], [-7.18, 9.73, 9.17], [-12.64, 16.5, 9.28], [-6.88, 12.19, 9.56], [-9.12, 5.21, 10.17], [-8.64, 14.05, 10.21], [-10.45, 12.19, 10.93], [-13.08, 7.77, 11.07], [-3.63, 9.79, 11.09], [-8.4, 8.87, 11.11], [-8.85, 15.0, 11.49], [-8.26, 11.36, 11.54], [-5.78, 11.99, 11.81], [-10.1, 14.38, 12.35], [-11.68, 6.22, 12.6], [-7.06, 11.42, 12.65], [-11.58, 8.69, 13.0], [-12.28, 16.59, 13.01], [-6.86, 9.84, 13.06], [-9.48, 5.37, 13.22], [-7.3, 12.38, 13.92], [-10.8, 12.38, 13.96], [-8.93, 14.17, 14.66], [-3.36, 9.84, 14.82], [-12.82, 7.8, 14.87], [-15.08, 8.69, 14.88], [-10.56, 11.42, 15.23], [-11.13, 15.01, 15.28], [-10.65, 5.59, 15.53], [-9.3, 12.0, 16.1], [-4.77, 11.37, 16.35], [-9.38, 6.17, 16.4], [-4.86, 8.9, 16.75], [-7.13, 9.79, 16.76], [-12.54, 16.54, 16.81], [-6.96, 12.22, 16.97], [-9.14, 5.21, 17.67], [-8.6, 14.01, 17.71], [-10.47, 12.22, 18.41], [-13.09, 7.74, 18.57], [-3.62, 9.79, 18.62], [-8.37, 8.9, 18.63], [-8.84, 14.96, 18.98], [-8.27, 11.37, 19.04], [-5.79, 12.0, 19.29], [-10.08, 14.29, 19.87], [-11.71, 6.24, 20.12], [-7.05, 11.42, 20.15], [-11.55, 8.78, 20.59], [-12.29, 16.61, 20.5], [-6.85, 9.86, 20.55], [-9.51, 5.43, 20.66], [-7.28, 12.4, 21.4], [-11.44, 12.45, 22.31], [-8.97, 14.19, 22.16], [-3.31, 9.96, 22.27], [-12.73, 7.77, 22.48], [-15.08, 8.79, 22.49], [-10.49, 11.44, 23.18], [-11.16, 15.15, 22.72], [-10.7, 5.59, 23.17], [-9.09, 12.2, 23.57], [-4.53, 11.18, 24.16], [-9.35, 6.32, 23.78], [-5.01, 8.79, 24.25], [-7.04, 9.98, 24.2], [-12.57, 16.67, 24.19], [-6.64, 12.17, 24.26], [-8.76, 5.4, 24.96], [-0.28, 3.74, 6.57], [0.92, 5.48, 7.62], [-10.16, 9.87, 7.36], [1.03, 7.81, 7.37], [-1.1, 8.63, 7.41], [-0.38, 2.65, 7.72], [-1.25, 6.3, 7.8], [-13.72, 14.22, 8.15], [0.81, 3.13, 8.78], [-11.69, 11.42, 8.72], [-12.43, 14.9, 8.87], [-11.83, 8.94, 9.05], [-14.19, 9.73, 9.17], [-2.66, 7.7, 9.28], [-13.89, 12.19, 9.56], [-12.08, 14.01, 10.17], [1.33, 5.25, 10.21], [-0.47, 3.4, 10.93], [0.95, 7.77, 11.07], [-10.64, 9.79, 11.09], [-15.41, 8.87, 11.11], [1.12, 6.2, 11.49], [-15.27, 11.36, 11.54], [-12.79, 11.99, 11.81], [-0.13, 5.59, 12.35], [2.35, 6.22, 12.6], [-14.07, 11.42, 12.65], [2.44, 8.69, 13.0], [-2.3, 7.8, 13.01], [-13.87, 9.84, 13.06], [-12.44, 14.17, 13.22], [-14.31, 12.38, 13.92], [-0.83, 3.58, 13.96], [1.04, 5.37, 14.66], [-10.37, 9.84, 14.82], [1.2, 7.8, 14.87], [-1.06, 8.69, 14.88], [-0.59, 2.63, 15.23], [-1.16, 6.22, 15.28], [-13.61, 14.38, 15.53], [0.67, 3.2, 16.1], [-11.78, 11.37, 16.35], [-12.34, 14.96, 16.4], [-11.87, 8.9, 16.75], [-14.14, 9.79, 16.76], [-2.57, 7.74, 16.81], [-13.98, 12.22, 16.97], [-12.11, 14.01, 17.67], [1.37, 5.21, 17.71], [-0.5, 3.42, 18.41], [0.94, 7.74, 18.57], [-10.63, 9.79, 18.62], [-15.38, 8.9, 18.63], [1.13, 6.17, 18.98], [-15.28, 11.37, 19.04], [-12.8, 12.0, 19.29], [-0.13, 5.56, 19.84], [2.33, 6.23, 20.1], [-14.07, 11.42, 20.14], [2.46, 8.73, 20.54], [-2.29, 7.79, 20.55], [-13.87, 9.87, 20.58], [-12.47, 14.24, 20.71], [-14.3, 12.41, 21.39], [-0.94, 3.67, 21.72], [0.94, 5.37, 22.13], [-10.29, 10.07, 22.28], [1.17, 7.8, 22.41], [-1.14, 8.71, 22.56], [-0.47, 2.67, 22.92], [-1.25, 6.21, 22.99], [-13.69, 14.55, 22.96], [0.92, 3.28, 23.54], [-11.35, 10.95, 24.49], [-12.39, 15.12, 23.8], [-11.92, 8.62, 24.45], [-13.88, 9.92, 24.12], [-2.85, 7.84, 24.15], [-13.51, 12.13, 23.9], [-12.21, 14.07, 25.0], [-3.24, 12.53, 6.57], [-6.09, 5.48, 7.62], [-0.18, 1.08, 7.36], [-5.99, 7.81, 7.37], [-8.11, 8.63, 7.41], [-3.34, 11.44, 7.72], [-8.26, 6.3, 7.8], [-3.75, 5.42, 8.15], [-2.16, 11.93, 8.78], [-1.72, 2.62, 8.72], [-2.46, 6.11, 8.87], [2.2, 8.94, 9.05], [-0.17, 9.73, 9.17], [-9.67, 7.7, 9.28], [-3.92, 3.39, 9.56], [-2.1, 5.21, 10.17], [-5.68, 5.25, 10.21], [-3.44, 12.19, 10.93], [-6.06, 7.77, 11.07], [-0.67, 1.0, 11.09], [-1.39, 8.87, 11.11], [-5.89, 6.2, 11.49], [-1.24, 11.36, 11.54], [-2.82, 3.19, 11.81], [-7.14, 5.59, 12.35], [-4.66, 6.22, 12.6], [-4.1, 2.63, 12.65], [-4.57, 8.69, 13.0], [-9.31, 7.8, 13.01], [0.15, 9.84, 13.06], [-2.47, 5.37, 13.22], [-4.34, 3.58, 13.92], [-3.79, 12.38, 13.96], [-5.97, 5.37, 14.66], [-0.39, 1.05, 14.82], [-5.81, 7.8, 14.87], [-8.07, 8.69, 14.88], [-3.55, 11.42, 15.23], [-8.17, 6.22, 15.28], [-3.64, 5.59, 15.53], [-2.29, 12.0, 16.1], [-1.8, 2.58, 16.35], [-2.37, 6.17, 16.4], [2.15, 8.9, 16.75], [-0.12, 9.79, 16.76], [-9.58, 7.74, 16.81], [-4.0, 3.42, 16.97], [-2.13, 5.21, 17.67], [-5.64, 5.21, 17.71], [-3.46, 12.22, 18.41], [-6.07, 7.74, 18.57], [-0.66, 0.99, 18.62], [-1.36, 8.9, 18.63], [-5.88, 6.17, 18.98], [-1.26, 11.37, 19.04], [-2.83, 3.2, 19.29], [-7.15, 5.56, 19.82], [-4.69, 6.21, 20.1], [-4.08, 2.59, 20.14], [-4.54, 8.73, 20.55], [-9.37, 7.86, 20.49], [0.15, 9.82, 20.56], [-2.49, 5.4, 20.71], [-4.29, 3.53, 21.43], [-4.04, 12.49, 21.79], [-6.1, 5.4, 22.08], [-0.33, 1.14, 22.32], [-5.85, 7.83, 22.39], [-8.16, 8.86, 22.43], [-3.49, 11.46, 22.92], [-8.26, 6.38, 22.56], [-3.77, 5.67, 22.82], [-6.16, 3.32, 23.49], [-1.6, 2.44, 24.08], [-2.65, 6.27, 23.86], [2.17, 8.8, 24.21], [0.06, 9.83, 24.25], [-9.68, 7.87, 24.05], [-3.86, 3.3, 24.01], [-2.89, 5.3, 25.12], [-14.3, 10.77, 45.23], [0.49, 8.12, 45.27], [0.57, 3.65, 44.8], [-14.33, 14.33, 44.8], [0.56, 3.75, 42.17], [-1.47, 1.14, 42.06], [-14.34, 14.42, 42.06], [0.53, 7.42, 41.84], [-14.34, 14.34, 39.29], [0.61, 2.97, 39.06], [0.53, 7.36, 39.06], [2.61, 9.18, 38.83], [0.51, 7.34, 36.33], [-14.31, 13.55, 36.1], [2.6, 9.16, 36.1], [0.63, 2.18, 35.86], [2.59, 9.13, 33.36], [0.54, 6.55, 33.13], [0.62, 2.15, 33.13], [-14.28, 12.76, 32.9], [0.65, 2.11, 30.37], [2.67, 8.39, 30.08], [-14.27, 12.71, 30.14], [0.64, 5.76, 30.03], [-14.28, 12.75, 27.3], [-12.12, 10.36, 27.33], [0.53, 5.78, 27.42], [2.57, 7.58, 26.88], [-1.53, 1.98, 45.23], [-3.71, 8.12, 45.27], [-3.64, 3.65, 44.8], [-1.55, 5.54, 44.8], [-3.65, 3.75, 42.17], [-1.63, 9.94, 42.06], [-1.56, 5.62, 42.06], [-3.68, 7.42, 41.84], [-1.56, 5.55, 39.29], [-3.6, 2.97, 39.06], [-3.68, 7.36, 39.06], [-1.59, 9.18, 38.83], [-3.69, 7.34, 36.33], [-1.53, 4.76, 36.1], [-1.61, 9.16, 36.1], [-3.57, 2.18, 35.86], [-1.62, 9.13, 33.36], [-3.66, 6.55, 33.13], [-3.59, 2.15, 33.13], [-1.5, 3.97, 32.9], [-3.61, 2.1, 30.39], [-1.59, 8.3, 30.25], [-1.5, 3.89, 30.17], [-3.63, 5.75, 29.96], [-1.4, 3.85, 27.5], [-16.17, 10.24, 26.34], [-3.43, 5.77, 27.21], [-1.41, 7.56, 27.16], [-1.68, 10.77, 45.23], [-7.92, 8.12, 45.27], [-3.8, 12.45, 44.8], [-5.76, 5.54, 44.8], [-3.8, 12.54, 42.17], [-5.84, 9.94, 42.06], [-5.77, 5.62, 42.06], [-7.88, 7.42, 41.84], [-5.76, 5.55, 39.29], [-3.76, 11.76, 39.06], [-7.89, 7.36, 39.06], [-5.8, 9.18, 38.83], [-7.9, 7.34, 36.33], [-5.74, 4.76, 36.1], [-5.81, 9.16, 36.1], [-3.73, 10.97, 35.86], [-5.83, 9.13, 33.36], [-7.87, 6.55, 33.13], [-3.74, 10.95, 33.13], [-5.71, 3.97, 32.9], [-3.74, 10.88, 30.34], [-5.82, 8.33, 30.01], [-5.71, 3.96, 30.08], [-7.87, 5.71, 29.79], [-5.63, 3.98, 27.26], [0.47, 10.15, 27.27], [-7.99, 5.72, 26.98], [-5.77, 7.5, 26.73], [-5.89, 10.77, 45.23], [-12.13, 8.12, 45.27], [-8.01, 12.45, 44.8], [-9.97, 5.54, 44.8], [-8.01, 12.54, 42.17], [-10.04, 9.94, 42.06], [-9.97, 5.62, 42.06], [-12.09, 7.42, 41.84], [-9.97, 5.55, 39.29], [-7.96, 11.76, 39.06], [-12.09, 7.36, 39.06], [-10.01, 9.18, 38.83], [-12.11, 7.34, 36.33], [-5.89, 13.55, 36.1], [-10.02, 9.16, 36.1], [-7.94, 10.97, 35.86], [-10.04, 9.13, 33.36], [-12.08, 6.55, 33.13], [-7.95, 10.95, 33.13], [-5.87, 12.76, 32.9], [-7.97, 10.87, 30.37], [-9.96, 8.3, 30.21], [-5.86, 12.65, 30.14], [-7.99, 14.54, 30.1], [-6.07, 12.59, 27.33], [-3.5, 10.27, 27.05], [-8.06, 14.58, 27.52], [-10.19, 7.55, 27.09], [-10.1, 10.77, 45.23], [-12.28, 16.91, 45.27], [-12.21, 12.45, 44.8], [-10.13, 14.33, 44.8], [-12.22, 12.54, 42.17], [-14.25, 9.94, 42.06], [-10.13, 14.42, 42.06], [-12.25, 16.21, 41.84], [-10.13, 14.34, 39.29], [-12.17, 11.76, 39.06], [-12.25, 16.16, 39.06], [-14.22, 9.18, 38.83], [-12.26, 16.13, 36.33], [-10.1, 13.55, 36.1], [-14.23, 9.16, 36.1], [-12.14, 10.97, 35.86], [-14.24, 9.13, 33.36], [-12.24, 15.34, 33.13], [-12.16, 10.95, 33.13], [-10.07, 12.76, 32.9], [-12.17, 10.89, 30.4], [-14.24, 8.37, 30.07], [-10.1, 12.71, 30.18], [-12.2, 14.57, 29.9], [-10.05, 12.76, 27.47], [-8.18, 10.03, 26.9], [-12.12, 14.59, 27.1], [-13.97, 7.54, 26.7]], "relaxed_positions_A": [[-10.25, 12.53, 6.57], [-9.06, 14.27, 7.62], [-3.14, 9.87, 7.36], [-13.0, 7.81, 7.37], [-15.13, 8.63, 7.41], [-10.35, 11.44, 7.72], [-11.22, 15.09, 7.8], [-6.71, 14.22, 8.15], [-9.17, 11.93, 8.78], [-4.68, 11.42, 8.72], [-9.47, 6.11, 8.87], [-4.81, 8.94, 9.05], [-7.18, 9.73, 9.17], [-12.64, 16.5, 9.28], [-6.88, 12.19, 9.56], [-9.12, 5.21, 10.17], [-8.64, 14.05, 10.21], [-10.45, 12.19, 10.93], [-13.08, 7.77, 11.07], [-3.63, 9.79, 11.09], [-8.4, 8.87, 11.11], [-8.85, 15.0, 11.49], [-8.26, 11.36, 11.54], [-5.78, 11.99, 11.81], [-10.1, 14.38, 12.35], [-11.68, 6.22, 12.6], [-7.06, 11.42, 12.65], [-11.58, 8.69, 13.0], [-12.28, 16.59, 13.01], [-6.86, 9.84, 13.06], [-9.48, 5.37, 13.22], [-7.3, 12.38, 13.92], [-10.8, 12.38, 13.96], [-8.93, 14.17, 14.66], [-3.36, 9.84, 14.82], [-12.82, 7.8, 14.87], [-15.08, 8.69, 14.88], [-10.56, 11.42, 15.23], [-11.13, 15.01, 15.28], [-10.65, 5.59, 15.53], [-9.3, 12.0, 16.1], [-4.77, 11.37, 16.35], [-9.38, 6.17, 16.4], [-4.86, 8.9, 16.75], [-7.13, 9.79, 16.76], [-12.54, 16.54, 16.81], [-6.96, 12.22, 16.97], [-9.14, 5.21, 17.67], [-8.6, 14.01, 17.71], [-10.47, 12.22, 18.41], [-13.09, 7.74, 18.57], [-3.62, 9.79, 18.62], [-8.37, 8.9, 18.63], [-8.84, 14.96, 18.98], [-8.27, 11.37, 19.04], [-5.79, 12.0, 19.29], [-10.08, 14.28, 19.87], [-11.71, 6.25, 20.13], [-7.05, 11.43, 20.15], [-11.55, 8.77, 20.59], [-12.29, 16.62, 20.5], [-6.84, 9.86, 20.56], [-9.52, 5.42, 20.67], [-7.27, 12.41, 21.4], [-11.42, 12.47, 22.29], [-8.99, 14.19, 22.16], [-3.3, 9.97, 22.26], [-12.74, 7.77, 22.49], [-15.08, 8.79, 22.5], [-10.49, 11.44, 23.17], [-11.16, 15.15, 22.73], [-10.72, 5.6, 23.2], [-9.09, 12.2, 23.57], [-4.52, 11.19, 24.16], [-9.36, 6.33, 23.8], [-5.0, 8.8, 24.26], [-7.03, 9.97, 24.18], [-12.59, 16.67, 24.21], [-6.64, 12.17, 24.25], [-8.76, 5.41, 24.98], [-0.28, 3.74, 6.57], [0.92, 5.48, 7.62], [-10.16, 9.87, 7.36], [1.03, 7.81, 7.37], [-1.1, 8.63, 7.41], [-0.38, 2.65, 7.72], [-1.25, 6.3, 7.8], [-13.72, 14.22, 8.15], [0.81, 3.13, 8.78], [-11.69, 11.42, 8.72], [-12.43, 14.9, 8.87], [-11.83, 8.94, 9.05], [-14.19, 9.73, 9.17], [-2.66, 7.7, 9.28], [-13.89, 12.19, 9.56], [-12.08, 14.01, 10.17], [1.33, 5.25, 10.21], [-0.47, 3.4, 10.93], [0.95, 7.77, 11.07], [-10.64, 9.79, 11.09], [-15.41, 8.87, 11.11], [1.12, 6.2, 11.49], [-15.27, 11.36, 11.54], [-12.79, 11.99, 11.81], [-0.13, 5.59, 12.35], [2.35, 6.22, 12.6], [-14.07, 11.42, 12.65], [2.44, 8.69, 13.0], [-2.3, 7.8, 13.01], [-13.87, 9.84, 13.06], [-12.44, 14.17, 13.22], [-14.31, 12.38, 13.92], [-0.83, 3.58, 13.96], [1.04, 5.37, 14.66], [-10.37, 9.84, 14.82], [1.2, 7.8, 14.87], [-1.06, 8.69, 14.88], [-0.59, 2.63, 15.23], [-1.16, 6.22, 15.28], [-13.61, 14.38, 15.53], [0.67, 3.2, 16.1], [-11.78, 11.37, 16.35], [-12.34, 14.96, 16.4], [-11.87, 8.9, 16.75], [-14.14, 9.79, 16.76], [-2.57, 7.74, 16.81], [-13.98, 12.22, 16.97], [-12.11, 14.01, 17.67], [1.37, 5.21, 17.71], [-0.5, 3.42, 18.41], [0.94, 7.74, 18.57], [-10.63, 9.79, 18.62], [-15.38, 8.9, 18.63], [1.13, 6.17, 18.98], [-15.28, 11.37, 19.04], [-12.8, 12.0, 19.29], [-0.13, 5.56, 19.84], [2.33, 6.23, 20.11], [-14.07, 11.42, 20.15], [2.46, 8.72, 20.54], [-2.29, 7.79, 20.55], [-13.87, 9.86, 20.58], [-12.47, 14.22, 20.73], [-14.3, 12.4, 21.4], [-0.93, 3.67, 21.7], [0.95, 5.37, 22.12], [-10.28, 10.09, 22.26], [1.18, 7.8, 22.43], [-1.14, 8.7, 22.57], [-0.47, 2.68, 22.91], [-1.24, 6.21, 23.01], [-13.7, 14.54, 22.97], [0.91, 3.31, 23.55], [-11.36, 10.95, 24.47], [-12.41, 15.12, 23.81], [-11.93, 8.62, 24.47], [-13.89, 9.92, 24.13], [-2.85, 7.84, 24.15], [-13.51, 12.13, 23.92], [-12.22, 14.06, 25.01], [-3.24, 12.53, 6.57], [-6.09, 5.48, 7.62], [-0.18, 1.08, 7.36], [-5.99, 7.81, 7.37], [-8.11, 8.63, 7.41], [-3.34, 11.44, 7.72], [-8.26, 6.3, 7.8], [-3.75, 5.42, 8.15], [-2.16, 11.93, 8.78], [-1.72, 2.62, 8.72], [-2.46, 6.11, 8.87], [2.2, 8.94, 9.05], [-0.17, 9.73, 9.17], [-9.67, 7.7, 9.28], [-3.92, 3.39, 9.56], [-2.1, 5.21, 10.17], [-5.68, 5.25, 10.21], [-3.44, 12.19, 10.93], [-6.06, 7.77, 11.07], [-0.67, 1.0, 11.09], [-1.39, 8.87, 11.11], [-5.89, 6.2, 11.49], [-1.24, 11.36, 11.54], [-2.82, 3.19, 11.81], [-7.14, 5.59, 12.35], [-4.66, 6.22, 12.6], [-4.1, 2.63, 12.65], [-4.57, 8.69, 13.0], [-9.31, 7.8, 13.01], [0.15, 9.84, 13.06], [-2.47, 5.37, 13.22], [-4.34, 3.58, 13.92], [-3.79, 12.38, 13.96], [-5.97, 5.37, 14.66], [-0.39, 1.05, 14.82], [-5.81, 7.8, 14.87], [-8.07, 8.69, 14.88], [-3.55, 11.42, 15.23], [-8.17, 6.22, 15.28], [-3.64, 5.59, 15.53], [-2.29, 12.0, 16.1], [-1.8, 2.58, 16.35], [-2.37, 6.17, 16.4], [2.15, 8.9, 16.75], [-0.12, 9.79, 16.76], [-9.58, 7.74, 16.81], [-4.0, 3.42, 16.97], [-2.13, 5.21, 17.67], [-5.64, 5.21, 17.71], [-3.46, 12.22, 18.41], [-6.07, 7.74, 18.57], [-0.66, 0.99, 18.62], [-1.36, 8.9, 18.63], [-5.88, 6.17, 18.98], [-1.26, 11.37, 19.04], [-2.83, 3.2, 19.29], [-7.15, 5.55, 19.82], [-4.69, 6.22, 20.11], [-4.08, 2.59, 20.15], [-4.54, 8.72, 20.55], [-9.37, 7.86, 20.48], [0.15, 9.82, 20.57], [-2.49, 5.39, 20.72], [-4.28, 3.54, 21.43], [-4.05, 12.49, 21.78], [-6.1, 5.4, 22.08], [-0.32, 1.14, 22.32], [-5.85, 7.83, 22.4], [-8.15, 8.86, 22.43], [-3.49, 11.47, 22.91], [-8.27, 6.38, 22.58], [-3.77, 5.67, 22.83], [-6.17, 3.34, 23.48], [-1.6, 2.45, 24.07], [-2.64, 6.27, 23.87], [2.17, 8.83, 24.22], [0.05, 9.84, 24.23], [-9.67, 7.89, 24.07], [-3.86, 3.3, 24.01], [-2.89, 5.3, 25.14], [-14.32, 10.79, 45.19], [0.48, 8.13, 45.22], [0.55, 3.67, 44.75], [-14.35, 14.34, 44.75], [0.55, 3.76, 42.13], [-1.49, 1.16, 42.01], [-14.35, 14.43, 42.01], [0.52, 7.43, 41.79], [-14.35, 14.35, 39.24], [0.59, 2.98, 39.01], [0.51, 7.38, 39.01], [2.6, 9.19, 38.78], [0.5, 7.35, 36.28], [-14.32, 13.57, 36.05], [2.59, 9.17, 36.05], [0.62, 2.19, 35.82], [2.57, 9.14, 33.32], [0.53, 6.56, 33.08], [0.61, 2.17, 33.08], [-14.29, 12.78, 32.85], [0.64, 2.12, 30.35], [2.66, 8.38, 30.06], [-14.28, 12.71, 30.12], [0.62, 5.74, 30.01], [-14.29, 12.74, 27.29], [-12.14, 10.35, 27.31], [0.52, 5.75, 27.44], [2.56, 7.52, 26.86], [-1.54, 1.99, 45.19], [-3.73, 8.13, 45.22], [-3.65, 3.67, 44.75], [-1.57, 5.55, 44.75], [-3.66, 3.76, 42.13], [-1.64, 9.95, 42.01], [-1.57, 5.64, 42.01], [-3.69, 7.43, 41.79], [-1.57, 5.56, 39.24], [-3.61, 2.98, 39.01], [-3.69, 7.38, 39.01], [-1.61, 9.19, 38.78], [-3.71, 7.35, 36.28], [-1.54, 4.77, 36.05], [-1.62, 9.17, 36.05], [-3.59, 2.19, 35.82], [-1.63, 9.14, 33.32], [-3.68, 6.56, 33.08], [-3.6, 2.17, 33.08], [-1.51, 3.98, 32.85], [-3.62, 2.11, 30.37], [-1.61, 8.31, 30.23], [-1.52, 3.88, 30.15], [-3.63, 5.73, 29.94], [-1.41, 3.84, 27.49], [-16.15, 10.21, 26.34], [-3.44, 5.76, 27.21], [-1.42, 7.52, 27.16], [-1.7, 10.79, 45.19], [-7.93, 8.13, 45.22], [-3.81, 12.46, 44.75], [-5.77, 5.55, 44.75], [-3.82, 12.55, 42.13], [-5.85, 9.95, 42.01], [-5.78, 5.64, 42.01], [-7.9, 7.43, 41.79], [-5.78, 5.56, 39.24], [-3.77, 11.77, 39.01], [-7.9, 7.38, 39.01], [-5.81, 9.19, 38.78], [-7.91, 7.35, 36.28], [-5.75, 4.77, 36.05], [-5.83, 9.17, 36.05], [-3.74, 10.99, 35.82], [-5.84, 9.14, 33.32], [-7.88, 6.56, 33.08], [-3.76, 10.96, 33.08], [-5.72, 3.98, 32.85], [-3.76, 10.9, 30.31], [-5.83, 8.32, 29.97], [-5.71, 3.96, 30.06], [-7.89, 5.69, 29.77], [-5.63, 3.97, 27.26], [0.45, 10.13, 27.26], [-8.0, 5.69, 26.97], [-5.77, 7.45, 26.71], [-5.9, 10.79, 45.19], [-12.14, 8.13, 45.22], [-8.02, 12.46, 44.75], [-9.98, 5.55, 44.75], [-8.02, 12.55, 42.13], [-10.06, 9.95, 42.01], [-9.99, 5.64, 42.01], [-12.1, 7.43, 41.79], [-9.98, 5.56, 39.24], [-7.98, 11.77, 39.01], [-12.11, 7.38, 39.01], [-10.02, 9.19, 38.78], [-12.12, 7.35, 36.28], [-5.91, 13.57, 36.05], [-10.03, 9.17, 36.05], [-7.95, 10.99, 35.82], [-10.05, 9.14, 33.32], [-12.09, 6.56, 33.08], [-7.96, 10.96, 33.08], [-5.88, 12.78, 32.85], [-7.98, 10.89, 30.35], [-9.97, 8.3, 30.18], [-5.87, 12.64, 30.13], [-8.01, 14.52, 30.07], [-6.09, 12.58, 27.31], [-3.5, 10.26, 27.04], [-8.07, 14.53, 27.52], [-10.21, 7.5, 27.08], [-10.11, 10.79, 45.19], [-12.3, 16.92, 45.22], [-12.23, 12.46, 44.75], [-10.14, 14.34, 44.75], [-12.23, 12.55, 42.13], [-14.26, 9.95, 42.01], [-10.14, 14.43, 42.01], [-12.26, 16.23, 41.79], [-10.14, 14.35, 39.24], [-12.18, 11.77, 39.01], [-12.26, 16.17, 39.01], [-14.23, 9.19, 38.78], [-12.28, 16.15, 36.28], [-10.11, 13.57, 36.05], [-14.24, 9.17, 36.05], [-12.16, 10.99, 35.82], [-14.26, 9.14, 33.32], [-12.25, 15.36, 33.08], [-12.17, 10.96, 33.08], [-10.09, 12.78, 32.85], [-12.18, 10.9, 30.38], [-14.26, 8.37, 30.04], [-10.12, 12.71, 30.16], [-12.21, 14.55, 29.88], [-10.07, 12.74, 27.47], [-8.21, 9.99, 26.86], [-12.13, 14.57, 27.1], [-13.96, 7.49, 26.67]], "largest_force_eV_per_A": 0.026}, "notes_on_the_results": {"warnings": ["In the slab of RbHoS₂, the elements' potentials have shifted from the bulk's by amounts that differ by 0.32 eV, and their mean places its edges."]}, "run_times": ["structure search with the learned potential PET-MAD and D3 (380 atoms): 1,198 s on 16 vCPUs (AMD EPYC).", "r²SCAN+rVV10 potentials and edges of a bulk crystal in our DFT code, 2 runs (4 to 32 atoms): 5 to 19 s each on 16 vCPUs (AMD EPYC, Intel Xeon).", "HSE06 band edges of a bulk crystal in our DFT code (32 atoms): 12 s on 60 vCPUs (AMD EPYC).", "HSE06 band edges of a bulk crystal in our DFT code (4 atoms): 28 s on 16 vCPUs (Intel Xeon).", "r²SCAN+rVV10 relaxation of a slab in our DFT code (380 atoms): 1,311 s on 60 vCPUs (Intel Xeon).", "r²SCAN+rVV10 single point of a slab in our DFT code (380 atoms): 379 s on 60 vCPUs (Intel Xeon).", "r²SCAN+rVV10 relaxation of a slab in our DFT code, 2 runs (140 to 240 atoms): 381 to 1,003 s each on 16 vCPUs (Intel Xeon).", "r²SCAN+rVV10 single point of a slab in our DFT code, 2 runs (140 to 240 atoms): 162 to 283 s each on 16 vCPUs (Intel Xeon)."]}